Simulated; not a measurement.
{"formula": "Ce2(CN2)NBr", "space_group": "Cmmm", "property": "band gap", "method": {"name": "HSE06, without phonons or spin–orbit coupling", "program": "dft", "known_error": "We have no test on such magnets, and in our tests on 44 magnetic insulators of 3d metals HSE06 missed the measured gap by 0.7 eV on average."}, "notes": ["The least direct gap is taken within one spin.", "Coordinates of k are in the reciprocal axes of the conventional cell.", "The remaining notes are on the crystal's structure and ground state.", "r²SCAN leaves the 4f electron of trivalent Ce at the Fermi level, which can make an insulator a metal. A partly filled 4f shell has several states in r²SCAN, and a calculation can end in one that is up to 0.1 eV per atom above the lowest.", "r²SCAN can choose the wrong magnetic order, or give one to a crystal that really has none."], "caution": "The crystal's structure or ground state is in some doubt; see the notes after the results.", "values": {"band_gap_eV": 1.95, "gap_type": "indirect", "valence_top_at": "zone-boundary point k = (0, 0, 0.5)", "conduction_bottom_at": "zone-boundary point k = (0, 1, 0)", "least_direct_gap_eV": 1.99, "least_direct_gap_at": "zone-boundary point k = (0, 1, 0)"}, "structure": {"cell": {"a": 9.537, "b": 13.534, "c": 3.915}, "sites": [["Ce", "4g", 0.2158, 0, 0], ["Ce", "4j", 0, 0.3661, 0.5], ["C", "4e", 0.25, 0.25, 0], ["N", "4h", 0.346, 0, 0.5], ["N", "8p", 0.1736, 0.323, 0], ["Br", "4j", 0, 0.1266, 0.5]], "relaxed_in": "r²SCAN", "starting_structure": "a guess, made by putting other elements into a structure that a learned potential had relaxed, and scaling its cell"}, "ground_state": {"method": "r²SCAN", "program": "dft", "energy_above_hull_meV_per_atom": 0, "band_gap_eV": 0.2, "magnetic_order": "ferromagnetic", "kind_of_order_is_decided_in_this_method": false}, "notes_on_the_results": {"notes": ["Both edges belong to the majority spin.", "The remaining notes are on the crystal's structure and ground state.", "The magnetic order is undecided, since an order that lay near or below parallel spins in rougher runs has no final run on this structure.", "A distortion to a lower symmetry shifts atoms by up to 0.03 Å, which is averaged out in the structure that is given."]}, "run_times": {"this_property": ["HSE06 single point with band energies, with its SCF unconverged, 2 runs (14 atoms, 48 k-points, bands at 7 k-points, spin-polarised): 2.7 to 4.9 min each on 16 vCPUs (Intel Xeon).", "PBEsol+U single point, with its SCF unconverged (14 atoms, 12 k-points, spin-polarised): 8.0 min on 4 vCPUs (Intel Xeon).", "PBEsol+U single point, 2 runs (14 atoms, 12 k-points, spin-polarised): 39 s to 9.3 min each on 4 vCPUs (Intel Xeon).", "PBEsol+U search for the lowest filling of the orbitals (14 atoms, 12 k-points, spin-polarised, light settings): 2.2 min on 4 vCPUs (Intel Xeon).", "HSE06 single point with band energies (14 atoms, 48 k-points, bands at 7 k-points, spin-polarised): 32 min on 16 vCPUs (Intel Xeon).", "Together these used 12 vCPU-hours."]}}